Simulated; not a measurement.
{"property": "ideal shear strength", "host": "NbN", "host_structure": "rock-salt", "load": "shear on (0 0 1) along [1 0 0]", "series": ["Ideal strengths of rock-salt NbN", "The ideal strength of rock-salt crystals in shear on (0 0 1) along [1 0 0]"], "definition": "The crystal's (0 0 1) planes, whose normal is z, are sheared evenly towards [1 0 0], which is x, with its atoms and the other five stresses relaxed. The ideal strength is the first peak of the true stress against the engineering strain, along a path that keeps the cell's periodicity and the symmetry that the load leaves. It is an upper bound for a crystal with no defects, and real ones usually fail far below it.", "method": "r²SCAN, PBEsol and RPBE each relaxed the crystal and followed its own path, in VASP 6.6.1 (a patched build), in a cell of 2 atoms with 6,859 k-points and Methfessel–Paxton smearing of 0.2 eV. All values are from plane waves to 600 eV and the PAW datasets Nb_sv_GW and N_GW_new. Stresses were corrected for the basis's Pulay stress. An optimiser of ours relaxed whatever the load's symmetry leaves free, until what was left should change the stress by about 1% or 0.02 GPa, though a point, even the peak, can be some 6% high where the crystal is about to give way. The highest point was then nudged, within that symmetry, and relaxed again more tightly. A fall of under 2% or 0.12 GPa isn't counted as a peak. The peak is the highest calculated point, so its strain can be off by half a step, and its stress can be about 2% low. The runs had no spin, and at the highest stress a start from parallel moments found no lower state. There is no spin–orbit coupling, zero-point motion or temperature.", "known_errors": "On the cases calculated so far, the main method missed its check against published measurements, most of them taken from abstracts or at second hand: a crystal's lowest limit in shear differed from the stress at an indenter's first pop-in by 38% (1.9 GPa) at the median of 22 crystals, and was the higher in 12, and the order was right in 83% of the pairs whose measurements differ by over 30%. In a sample of cases, a finer k-mesh with less smearing moved most peaks by under 1%, but several metals' by up to 7%. Where a curve pauses, the mesh can also decide whether that pause counts as the first peak, and so change the value severalfold. Single points in a second code, our DFT code, on the same structures gave most peak stresses within 2%, and all over 1 GPa within 6%. A metal's first slope is less certain than its peak. ", "doubts": ["Some of these results are doubtful; see the notes after them."], "peak_stress_GPa": {"r2SCAN": 6.96, "PBEsol": 8.02, "RPBE": 7.0}, "agreement": "The methods span 1.06 GPa, or 14% of their mean size.", "strain_at_the_peak_percent": {"r2SCAN": 11.0, "PBEsol": 11.4, "RPBE": 11.3}, "how_the_path_ends": {"r2SCAN, PBEsol and RPBE": "The stress passes through a smooth peak."}, "earlier_instability": "Whether a distortion that the path forbids sets in earlier wasn't tested.", "peak_stress_over_modulus_under_this_load_r2SCAN": 0.107, "unstrained_crystal": {"space_group": "Fm-3m (225)", "conventional_cell_to_which_the_indices_refer": {"r2SCAN": {"a_ang": 4.411}, "PBEsol": {"a_ang": 4.381}, "RPBE": {"a_ang": 4.442}}, "modulus_under_this_load_from_the_elastic_constants_r2SCAN_GPa": 65, "the_same_from_a_parabola_through_the_path's_first_three_points_r2SCAN_GPa": 61, "structure_r2SCAN": {"cell_ang": [[0.0, 2.206, 2.206], [2.206, 0.0, 2.206], [2.206, 2.206, 0.0]], "atoms_ang": ["Nb 0.000 0.000 0.000", "N 2.206 2.206 2.206"]}}, "path_r2SCAN": {"columns": ["strain_percent", "stress_GPa", "energy_meV_per_atom", "volume_change_percent", "strain_along_z_percent", "the_Nb–N_bond_that_stretches_most_ang"], "rows": ["0.0 | 0.0 | 0.0 | 0.0 | 0.0 | 2.206", "1.4 | 0.93 | 0.4 | 0.0 | 0.0 | 2.206", "3.5 | 2.63 | 2.9 | 0.0 | 0.0 | 2.207", "7.0 | 5.28 | 12.4 | 0.0 | 0.0 | 2.212", "8.8 | 6.2 | 19.1 | 0.0 | 0.1 | 2.216", "10.5 | 6.92 | 26.7 | 0.0 | 0.1 | 2.22", "11.0 | 6.96 | 28.8 | 0.0 | 0.1 | 2.221", "11.4 | 6.92 | 30.7 | 0.1 | 0.1 | 2.222", "11.8 | 6.8 | 32.7 | 0.1 | 0.1 | 2.223", "12.2 | 6.57 | 34.7 | 0.1 | 0.1 | 2.224", "14.0 | 5.25 | 41.5 | 0.1 | 0.1 | 2.229"]}, "path_PBEsol_strain_percent_and_stress_GPa": "0.0 0.0; 1.4 1.0; 3.5 2.81; 7.0 5.75; 8.8 6.83; 10.5 7.8; 11.4 8.02; 12.2 7.96; 14.0 7.24", "path_RPBE_strain_percent_and_stress_GPa": "0.0 0.0; 1.4 0.91; 3.5 2.53; 7.0 5.12; 8.8 6.08; 10.5 6.88; 11.3 7.0; 12.2 6.85; 14.0 6.08", "at_the_highest_stress_r2SCAN": {"space_group": "C2/m (12)", "stresses_xx_yy_zz_yz_xz_xy_GPa_tension_positive": [0.01, 0.0, 0.0, 0.0, 6.96, 0.0], "bonds_in_the_cell_with_their_lengths_unstrained_and_here_ang": ["2 Nb–N: 2.21 to 2.22", "2 Nb–N: 2.21 to 2.21", "2 Nb–N: 2.21 to 2.20"], "structure": {"cell_ang": [[0.242, 2.196, 2.208], [2.456, 0.0, 2.208], [2.214, 2.196, 0.0]], "atoms_ang": ["Nb 0.000 0.000 0.000", "N 2.456 2.196 2.208"]}}, "notes_on_the_results": {"doubts": ["In r²SCAN this structure is unstable, or nearly so, even with no load: its lowest phonon is 10.63i THz at q = (1, 0, 0), and its stiffness's least eigenvalue 65 GPa. So the values are those of a crystal that may distort only as far as its cell and symmetry allow."]}, "run_times": ["r²SCAN relaxation of the crystal, in VASP (2 atoms): 236 s on 16 vCPUs (AMD EPYC).", "r²SCAN relaxations along the path, in VASP, 2 runs (2 atoms): 531 to 1,221 s each on 16 vCPUs (Intel Xeon).", "r²SCAN single point at the peak, and a trial of moments, in VASP (2 atoms): 314 s on 16 vCPUs (AMD EPYC).", "r²SCAN phonons and stiffness of the unstrained crystal, in VASP (32 atoms): 1,717 s on 32 vCPUs (AMD EPYC).", "PBEsol relaxation of the crystal, in VASP (2 atoms): 28 s on 16 vCPUs (Intel Xeon).", "PBEsol relaxations along the path, in VASP (2 atoms): 566 s on 16 vCPUs (AMD EPYC).", "RPBE relaxation of the crystal, in VASP (2 atoms): 28 s on 16 vCPUs (AMD EPYC).", "RPBE relaxations along the path, in VASP (2 atoms): 772 s on 16 vCPUs (Intel Xeon)."]}